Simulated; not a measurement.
{"material": "P4/mmm TiAl(101) on P6₃mc AlN(11-20)", "family": "metals on semiconductors and insulators", "design": {"substrate": "AlN", "film": "TiAl", "fit": 1}, "method": "One abrupt interface between two stoichiometric slabs in vacuum, at 0 K, with the film strained to the substrate. Indices are on the axes of each space group's standard setting. Each crystal was relaxed beforehand in r²SCAN+rVV10 in VASP. The learned potential PET-MAD ranked its faces and endings, and with D3 chose the arrangement, and but for magnetic metals and some other magnets set the film's thinning and inner displacements and each slab's far face, which DFT holds as they are. r²SCAN+rVV10 in our DFT code (PAW, 480 eV, dipole correction) relaxed up to 6 Å on each side of the interface, and the same atoms of each slab alone, for up to three pairs of endings. The values are those of the pair with the highest work of separation less the cost of its two cuts, which is the potential's less what the bare slabs gain in DFT. Band edges are those of the unstrained bulk crystals in HSE06, plus any spin–orbit shift from r²SCAN in VASP, lined up by the atoms' potentials in each slab's middle, and followed to the interface along any field there.", "check_against_measurements": {"summary": "The barriers were compared with published measurements on 249 pairs, whatever face was measured and with a pair's two barriers related by its measured gap, and were 0.45 eV off for electrons and 0.53 for holes (root mean square), with the largest misses on wide gaps. Their differences between two substrates under one metal beat predicting none, though for electrons only narrowly without the gaps of over 5 eV, but those between two metals on one substrate didn't: they were 0.44 eV off against 0.38, though 70% of those measured at 0.2 eV or more had the right sign. The works were compared with those of 62 pairs, mostly from liquid drops on ceramics or glass and then raised by 28% (the median by which the solid metals' calculated surface energies exceed their liquids' measured surface tensions), and were 0.76 J/m² too high on average, most of all on nitrides, SiC and diamond, and their differences were worse than predicting none (1.04 against 0.54 J/m²). The dipole is unchecked. Where two metals' barriers were calculated to differ by 0.65 eV or more, the measured difference was typically a third of that, so a ranking of metals is the calculation's, and may not hold in real contacts. The 25 electron barriers that were calculated at 0.6 eV or less, with 1.5 eV or more for holes, were 0.5 eV too low on average. About a fifth of the library was added after this comparison: most of its magnets, ordered alloys and semimetals, every crystal of over 24 atoms, and those with Pr, Nd or a noble gas. Eleven electron barriers with those metals, seven of them Cr's, were then 0.77 eV off, or 0.43 without Cr on BN, which was 2.2 eV too low. Three more were stopped unfinished.", "properties": {"electron barrier": {"bar": "missed, with an error in a change of substrate of 0.63 eV, against a bar of 0.40 and 1.31 for predicting no change", "least_change_taken_as_resolved": "0.65 eV"}, "hole barrier": {"bar": "missed, with an error in a change of substrate of 0.80 eV, against a bar of 0.40 and 1.71 for predicting no change", "least_change_taken_as_resolved": "0.8 eV"}}, "failed": {"a barrier's change between two metals on one substrate": "an error of 0.44 eV, against a bar of 0.40 and 0.38 for predicting no change", "work of separation": "an error in a change of 1.04 J/m², against a bar of 0.45 and 0.54 for predicting no change"}}, "known_limit": "Against measurements of liquid metals on crystals with a gap, this method's works of separation did worse than predicting no change. They are those of ideal, clean faces, and can be many times the measured ones, above all on diamond, SiC and nitrides.", "warnings": ["Nothing tests whether the two crystals would react, or whether this interface could be grown. Other faces, endings or oxygen contents can give very different values."], "substrate": {"formula": "AlN", "space_group": "P6_3mc", "lattice_lengths_A": [3.102, 3.102, 4.972], "face": "(11-20)", "cells_in_the_ending": 1, "outer_planes_before_relaxing": "Al₂N₂, Al₂N₂ at 1.6 Å", "hse06_gap_eV": 5.64, "r2scan_rvv10_gap_without_spin_orbit_coupling_eV": 4.88, "spin_orbit_coupling_included": false, "bare_ionisation_energy_eV": 6.84, "bare_electron_affinity_eV": 1.2}, "film": {"formula": "TiAl", "space_group": "P4/mmm", "lattice_lengths_A": [2.806, 2.806, 4.061], "face": "(101)", "cells_in_the_ending": 1, "outer_planes_before_relaxing": "TiAl, TiAl at 2.3 Å", "note": "The lattice lengths are the unstrained crystal's, and the bare levels the strained film's.", "bare_work_function_eV": 4.37}, "fit": "2 cells of TiAl(101) on 1 of AlN(11-20), with [10-1] along [0001], in 26.7 Å² and 68 atoms; the film is strained by +0.7% and −4.3% in the plane and +1.0% along its normal", "values": {"electron_barrier_eV": 2.65, "hole_barrier_eV": 2.99, "work_of_separation_J_per_m2": 2.28, "shortest_distance_across_A": 1.97, "interface_dipole_eV": 0.51}, "standard_errors": {}, "definitions": {"electron_barrier_eV": "The substrate's conduction edge less the Fermi level.", "hole_barrier_eV": "The Fermi level less the substrate's valence edge.", "work_of_separation_J_per_m2": "The energy to part the interface into two relaxed slabs, with the film still strained.", "shortest_distance_across_A": "The shortest distance between an atom of the substrate and one of the film.", "interface_dipole_eV": "How far joining raises the film's levels against the substrate's, from where a common vacuum level puts them."}, "search": ["the learned potential PET-MAD, with D3's dispersion, relaxed 32 placings, and has a work of separation of 2.39 J/m² for this one", "AlN ends, before relaxing and in one cell of its face, in Al₂N₂, Al₂N₂ at 1.6 Å", "TiAl ends, before relaxing and in one cell of its face, in TiAl, TiAl at 2.3 Å", "TiAl's (101) is (111) on the fcc-like axes that are often used for it"], "other_endings": [], "bonding": "shortest distance across 1.97 Å (Al–N, the film's atom first); contacts within 1.17 times their covalent radii and 0.7 Å of both atoms' shortest: Al–N 3.7 per nm² at 1.97 Å, Ti–N 7.5 per nm² at 2.24–2.69 Å, Al–Al 7.5 per nm² at 2.59–2.65 Å, Ti–Al 11.2 per nm² at 2.61–2.93 Å", "structure": {"cell_A": [[4.972, 0.0, 0.0], [0.0, 5.372, 0.0], [0.0, 0.0, 43.2]], "symbols": "Al Al N N Al Al N N Al Al N N Al Al N N Al Al N N Al Al N N Al Al N N Al Al N N Al Al N N Al Al N N Al Al N N Al Al N N Ti Al Ti Al Ti Al Ti Al Ti Al Ti Al Ti Al Ti Al Ti Al Ti Al", "substrate_atoms": 48, "positions_from_the_learned_potential_A": [[4.87, 0.73, 7.56], [2.38, 4.64, 7.56], [3.11, 0.9, 7.39], [0.62, 4.48, 7.39], [0.0, 3.57, 8.87], [2.49, 1.8, 8.87], [3.08, 3.58, 8.91], [0.59, 1.79, 8.91], [4.96, 0.89, 10.48], [2.48, 4.48, 10.48], [3.06, 0.91, 10.46], [0.58, 4.47, 10.46], [4.96, 3.58, 12.02], [2.48, 1.79, 12.02], [3.07, 3.58, 12.02], [0.58, 1.79, 12.02], [4.96, 0.9, 13.57], [2.48, 4.48, 13.57], [3.07, 0.9, 13.57], [0.58, 4.48, 13.57], [4.96, 3.58, 15.12], [2.48, 1.79, 15.12], [3.07, 3.58, 15.12], [0.58, 1.79, 15.12], [4.96, 0.9, 16.67], [2.48, 4.48, 16.67], [3.07, 0.9, 16.67], [0.58, 4.48, 16.67], [4.96, 3.58, 18.22], [2.48, 1.79, 18.22], [3.07, 3.58, 18.22], [0.58, 1.79, 18.22], [4.96, 0.89, 19.76], [2.48, 4.48, 19.75], [3.07, 0.89, 19.77], [0.58, 4.48, 19.77], [4.95, 3.58, 21.28], [2.47, 1.8, 21.28], [3.06, 3.58, 21.33], [0.58, 1.79, 21.34], [4.96, 0.89, 22.89], [2.46, 4.49, 22.86], [3.08, 0.88, 22.84], [0.57, 4.49, 22.84], [4.92, 3.55, 24.29], [2.46, 1.81, 24.29], [3.02, 3.6, 24.42], [0.59, 1.77, 24.48], [4.79, 0.04, 35.69], [2.32, 1.39, 35.81], [1.41, 0.05, 33.38], [3.9, 1.39, 33.41], [3.0, 0.05, 31.08], [0.51, 1.39, 31.08], [4.59, 0.04, 28.77], [2.05, 1.38, 28.79], [1.1, 0.11, 26.33], [3.6, 1.35, 26.65], [4.79, 2.73, 35.69], [2.32, 4.07, 35.81], [1.41, 2.73, 33.38], [3.9, 4.08, 33.41], [3.0, 2.73, 31.08], [0.51, 4.08, 31.08], [4.53, 2.73, 28.77], [2.07, 4.09, 28.71], [1.16, 2.72, 26.49], [3.61, 4.1, 26.37]], "relaxed_positions_A": [[4.87, 0.73, 7.56], [2.38, 4.64, 7.56], [3.11, 0.9, 7.39], [0.62, 4.48, 7.39], [0.0, 3.57, 8.87], [2.49, 1.8, 8.87], [3.08, 3.58, 8.91], [0.59, 1.79, 8.91], [4.96, 0.89, 10.48], [2.48, 4.48, 10.48], [3.06, 0.91, 10.46], [0.58, 4.47, 10.46], [4.96, 3.58, 12.02], [2.48, 1.79, 12.02], [3.07, 3.58, 12.02], [0.58, 1.79, 12.02], [4.96, 0.9, 13.57], [2.48, 4.48, 13.57], [3.07, 0.9, 13.57], [0.58, 4.48, 13.57], [4.96, 3.58, 15.12], [2.48, 1.79, 15.12], [3.07, 3.58, 15.12], [0.58, 1.79, 15.12], [4.96, 0.9, 16.67], [2.48, 4.48, 16.67], [3.07, 0.9, 16.67], [0.58, 4.48, 16.67], [4.96, 3.58, 18.22], [2.48, 1.79, 18.22], [3.07, 3.58, 18.22], [0.58, 1.79, 18.22], [4.98, 0.9, 19.79], [2.49, 4.48, 19.76], [3.08, 0.9, 19.77], [0.59, 4.48, 19.76], [4.98, 3.59, 21.3], [2.5, 1.8, 21.33], [3.09, 3.59, 21.3], [0.6, 1.8, 21.36], [5.0, 0.91, 22.95], [2.51, 4.48, 22.85], [3.1, 0.89, 22.88], [0.63, 4.51, 22.82], [5.0, 3.59, 24.32], [2.5, 1.8, 24.39], [3.14, 3.53, 24.3], [0.62, 1.78, 24.54], [4.43, -0.03, 35.84], [1.96, 1.31, 35.97], [1.05, -0.03, 33.54], [3.53, 1.31, 33.56], [2.64, -0.03, 31.23], [0.15, 1.31, 31.23], [4.22, -0.04, 28.95], [1.69, 1.32, 28.93], [0.73, -0.01, 26.55], [3.21, 1.24, 26.82], [4.43, 2.65, 35.84], [1.96, 3.99, 35.97], [1.05, 2.65, 33.54], [3.53, 4.0, 33.56], [2.64, 2.66, 31.23], [0.15, 4.0, 31.23], [4.15, 2.68, 28.89], [1.72, 4.02, 28.86], [0.82, 2.63, 26.61], [3.2, 4.01, 26.21]], "largest_force_eV_per_A": 0.079}, "run_times": ["structure search with the learned potential PET-MAD and D3 (68 atoms): 246 s on 16 vCPUs (AMD EPYC).", "r²SCAN+rVV10 potentials and edges of a bulk crystal in our DFT code (4 atoms): 4 s on 16 vCPUs (AMD EPYC).", "HSE06 band edges of a bulk crystal in our DFT code (4 atoms): 8 s on 16 vCPUs (Intel Xeon).", "r²SCAN+rVV10 relaxation of a slab in our DFT code, 3 runs (20 to 68 atoms): 43 to 218 s each on 16 vCPUs (Intel Xeon).", "r²SCAN+rVV10 single point of a slab in our DFT code, 3 runs (20 to 68 atoms): 13 to 64 s each on 16 vCPUs (AMD EPYC)."]}